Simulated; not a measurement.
{"formula": "Ba5BiAs2", "space_group": "I4/mcm", "property": "plasma frequency and Fermi velocity", "method": {"name": "r²SCAN+rVV10", "program": "The DFT code and BoltzTraP2 26.3.1", "known_error": "In our tests on 28 metals, its plasma frequencies missed the measured ones by 13% in the median and were mostly too high, most of all in the magnets Fe and FeSn, at 1.7 and 2.6 times the measured."}, "notes": ["BoltzTraP2 interpolated the bands from 102 irreducible k-points. The sums over the Fermi surface are at 300 K, without spin–orbit coupling. The plasma frequency is Drude's, unscreened. All electrons are taken to have one mean free path λ, which isn't calculated. Correlations that make electrons heavier are left out.", "These are the figures of the magnetic order that is given, and can change much with that order.", "The remaining notes are on the crystal's structure and ground state.", "r²SCAN+rVV10 can give a metal moments that are too large, or that the real one lacks, and can choose the wrong order."], "caution": "Some of these results are doubtful; see the notes after them.", "values": {"plasma_frequency_eV": 0.32, "rms_fermi_velocity_1e5_m_per_s": 1.95, "resistivity_times_mean_free_path_1e-16_ohm_m2": 963, "lowest_plasma_frequency_eV": 0.28, "highest_plasma_frequency_eV": 0.34, "resistivity_times_mean_free_path_along_best_axis_1e-16_ohm_m2": 885, "resistivity_times_mean_free_path_along_worst_axis_1e-16_ohm_m2": null, "spin_polarisation_of_current_percent": 96}, "structure": {"cell": {"a": 9.038, "c": 15.481}, "sites": [["Ba", "4c", 0, 0, 0], ["Ba", "16l", 0.152, 0.652, 0.1338], ["Bi", "4a", 0, 0, 0.25], ["As", "8h", 0.3443, 0.8443, 0]], "relaxed_in": "r²SCAN+rVV10", "starting_structure": "a guess, made by putting other elements into another crystal's structure, and relaxing or resizing it with learned potentials"}, "ground_state": {"method": "r²SCAN+rVV10", "program": "dft", "energy_above_hull_meV_per_atom": 0, "magnetic_order": "ferromagnetic", "kind_of_order_is_decided_in_this_method": false}, "notes_on_the_results": {"notes": ["The plasma frequency is 0.34 eV in the ab plane and 0.28 along c, with a root mean square of 0.32.", "The resistivity times λ is 885 × 10⁻¹⁶ Ω m² in the ab plane and 1200 along c, with a harmonic mean of 963. A product of over 999 isn't given as a value, since it is only rough, and the k-mesh's noise can make it far too low.", "The mean plasma frequency is 0.32 eV for the majority spin and 0.04 eV for the minority spin, which add in squares. In these sums the two spins have 0.04 and 0.00 states per eV and atom. With one relaxation time, the current's spin polarisation is 96%, in favour of the majority spin.", "In this method it has few carriers, whose number rests on a slight overlap of the bands, so these figures are only rough.", "The remaining notes are on the crystal's structure and ground state.", "The magnetic order is undecided, since a rougher run with opposed spins, which are slight within the atomic spheres, ended near or below parallel spins and wasn't followed up.", "The ground state's bands, in r²SCAN+rVV10, touch or overlap only slightly, and that functional can close a real gap."]}, "run_times": {"this_property": ["r²SCAN+rVV10 single point with band energies, 5 runs (16 atoms, 75 k-points, spin-polarised): from 22 s (bands at 18 k-points) to 2.1 min (bands at 320 k-points) on 16 vCPUs (AMD EPYC), summing to 5.7 min.", "BoltzTraP2, band interpolation and Boltzmann transport, 3 runs (16 atoms): from 2 s (6 bands, 18 irreducible k-points) to 3 s (7 bands, 102 irreducible k-points) on 4 vCPUs (AMD EPYC), summing to 7 s.", "Together these used 92 vCPU-minutes."]}}